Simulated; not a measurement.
{"formula": "YNi4Pt", "space_group": "Cmmm", "property": "magnetic ground state among collinear orders", "method": {"name": "r²SCAN", "program": "dft", "known_error": "On metals of V to Ni other than oxides and halides in our tests, it told rightly whether a magnet has a net moment or is an antiferromagnet in 82 of 96, made strong magnets' net moments 14% too large on average, and gave moments to 13 of 22 that have no magnetic order. Its competing phases and elements may have used any of our builds. Put on one zero, their energies agreed within 0.13 meV per atom in nine of ten, but about one magnetic run in fifty ended in another state."}, "notes": ["The moments are spins alone, and a site's is that within a sphere whose radius is about 0.4 of its atom's shortest bond.", "A label such as Ni1 counts that element's sites, in the structure's order.", "The values with spin–orbit coupling rest on a further run, with no atom moved and the spins started along c. All the others leave it out.", "Moments that are too large can reverse the polarisation's sign, as they do in iron.", "In our tests r²SCAN made most magnetic metals' net moments too large, a few by over half. A weak moment can be several times too large, and even a large one may not be real."], "caution": "Some of these results are doubtful; see the notes after them.", "structure": {"cell": {"a": 4.778, "b": 8.945, "c": 3.974}, "sites": [["Y", "2a", 0, 0, 0], ["Ni", "4f", 0.25, 0.25, 0.5], ["Ni", "4i", 0, 0.3172, 0], ["Pt", "2c", 0.5, 0, 0.5]], "relaxed_in": "r²SCAN", "starting_structure": "a guess, made by putting other elements into another crystal's structure, and relaxing or resizing it with learned potentials"}, "values": {"magnetic_order": "ferromagnetic", "kind_of_order_is_decided_in_this_method": true, "net_moment_μB_per_formula_unit": 1.85, "magnetisation_T": 0.25, "site_moments_μB": {"Y": -0.07, "Ni1": 0.58, "Ni2": 0.47, "Pt": 0.14}, "spin_polarisation_at_fermi_level_percent": -49, "with_spin_orbit": {"sizes_of_spin_moments_μB": {"Ni": {"from": 0.46, "to": 0.57}}, "net_spin_moment_μB_per_formula_unit": 1.81}, "without_it_on_the_same_k_points": {"sizes_of_spin_moments_μB": {"Ni": {"from": 0.47, "to": 0.57}}, "net_spin_moment_μB_per_formula_unit": 1.83}, "list_of_orders": [{"order": "parallel spins", "energy_meV_per_magnetic_atom": 0}, {"order": "spins opposed in all of the Ni2–Ni2 pairs at 3.27 Å and none of the Ni1–Ni1 pairs at 3.97 Å (0.4 μB on Ni)", "energy_meV_per_magnetic_atom": 25}, {"order": "spins opposed in all of the Ni1–Ni1 pairs at 3.97 Å (0.4 μB on only half of the Ni)", "energy_meV_per_magnetic_atom": 27}]}, "ground_state": {"method": "r²SCAN", "program": "dft", "energy_above_hull_meV_per_atom": 0}, "notes_on_the_results": {"notes": ["By their coarse meshes of k-points, the list's energies can be several meV off.", "The polarisation is averaged over about 0.1 eV, and is negative since it favours the minority spin.", "This is the lowest state found from 16 collinear starts. The list's distances and energies, per Ni, are from rougher runs with fewer k-points, on the structure relaxed from parallel spins. With the two compared states relaxed and with the full k-points, the best other state lies 24 meV per Ni higher. The list leaves out the state without moments, which lies at +30."]}}